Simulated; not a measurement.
{"property": "local vibrational modes of a defect", "host": "fluorite CaF₂", "formula": "CaF2", "defect": "O on a site of F paired with Y on a site of Ca", "symbol": "O_F–Y_Ca", "charge": "0", "space_group_of_the_host": "Fm-3m", "series": ["Local modes of O on a site of F paired with another defect, in fluorite CaF₂", "Local modes of O_F–Y_Ca in fluorite CaF₂, by charge", "Local modes of O_F–Y_Ca(0) across hosts"], "method": "Every value is calculated by DFT, and not measured, in the plane-wave PAW program VASP 6.6.1, and is in the meta-GGA r²SCAN unless it's under another method's name. The cell has 72 sites, on the lattice of r²SCAN in our DFT code, with one mean-value k-point, a cutoff of 500 eV and the PAW files Ca_sv_GW, F_GW_new, O_GW_new and Y_sv. Each run began with a rough one in PBEsol. The form and spin that it starts from were the lowest at this charge in HSE06, in a search of many sites, shapes and spins in our DFT code, on an earlier build, in which this charge is stable for some Fermi levels. That leaves out states whose carrier spreads into the host's bands. Such a search misses a lower form in about 4% of cases. r²SCAN relaxed that start, and moved the light atom (O#1) by ±0.02 Å along three axes. The other force constants began as the perfect supercell's in r²SCAN, with guessed springs for new bonds. Those that a local mode needs were then calculated, by further moves along it, until at least 95% of it lay along calculated moves. That analysis is by our own code. To compare methods, the screened hybrid HSE06 and the GGAs PBEsol and RPBE were each set to relax the defect in that cell, and to move it there along the highest of those modes, up to three (only the highest of a degenerate set), allowing for a small change in their shape. All keep that one lattice. Each method's own would change its values. There is no dispersion term, spin–orbit coupling, temperature or zero-point expansion of the lattice.", "lab_check": "For modes of heavier atoms, r²SCAN passed a check against 45 measured lines in semiconductors, with none in an oxide. It found no mode for one. Its harmonic values of the rest were 2.0% off on average and 9% at worst, and its changes between defects in one host were 8% off, with the right sign in 269 of the 270 that were over 3%. HSE06 was about 2% off, and PBEsol and RPBE 3 to 4% too low. Over both H and heavier atoms, 45 isotope shifts were 4.6% off. Most of the measured lines were read in abstracts, reviews and tables, and no mode in a gap of the host's bands was among them.", "known_error": "In 95 defects in oxides, nitrides and other crystals with wide gaps, a cell of about twice this size changed local modes by 0.5% on average and 2.6% at most, but for one that relaxed otherwise. A 2×2×2 k-mesh changed those of about 120 defects by 0.2% on average and 3% at most. Harder PAW files at 950 eV changed 115 defects' modes by 0.5% on average and 7% at most. Moving every atom changed three defects' by at most 0.2%. A mode near a band's edge can count as local in one cell and not in another, and one can be missed if it's weakly localised, above all in a gap, or if it lies mostly on a displaced neighbour. Under 1,000 cm⁻¹ HSE06's values, which come from its forces, are now and then rough. ", "definitions": "A local mode here lies outside the perfect crystal's phonon bands (over 1% above their top, or in a gap and 2.5% clear of them), and has at least 30% of its kinetic energy on the light atoms and their neighbours. The defect's other atoms may have modes of their own, which are given apart, and only where they were calculated and lie over 2% above the bands. The point group is that of the atoms within about 3 Å of the defect, to 0.05 Å. Modes that it makes degenerate are given as one, at their mean, since the cell's shape and its k-points can split them, and can lower the point group too. Wavenumbers are harmonic unless they're called anharmonic, and are for each element's commonest isotope. Whether a mode shows in infrared absorption or Raman scattering isn't calculated. A light atom's force constants and own wavenumbers are with every other atom held, along its three principal axes, and aren't lines of a spectrum. Its quartiles are those of the wavenumbers among which its kinetic energy along that axis is shared once all atoms move. Inside the host's bands these are rough, since they rest mostly on the perfect crystal's force constants, and are no sharp lines. A small v is a vacancy.", "structure_in_r²SCAN": {"shape": "One Y lies on an 8-fold site of Ca, with 1 O at 2.10 Å and 7 F at 2.32 to 2.45 Å. One O lies on a 4-fold site of F, with 1 Y at 2.10 Å, 3 Ca at 2.29 to 2.30 Å and 6 F at 2.74 to 2.85 Å. Those two atoms are 2.10 Å apart.", "point_group": "C3v", "atoms_Å": {"O#1": "0.000 0.000 0.000", "Y#2": "1.214 -1.214 1.212", "Ca#3": "-1.364 1.365 1.236", "Ca#4": "-1.367 -1.238 -1.367", "Ca#5": "1.238 1.367 -1.367", "F#6": "-0.011 -2.745 -0.022", "F#7": "-0.017 0.019 2.747", "F#8": "2.747 0.012 -0.022", "F#9": "-0.057 0.059 -2.843", "F#10": "-2.843 0.062 -0.068", "F#11": "-0.060 2.847 -0.068"}, "largest_force_left_eV/Å": 0.005}, "electrons_in_r²SCAN": {"net_spin_μB": 0, "least_gap_within_one_spin_at_the_k_point_eV": 6.45, "energies_of_other_net_spins_above_it_unrelaxed_eV": {"2 μB": 6.89}}, "top_of_the_host's_phonon_bands_in_r²SCAN": "440 cm⁻¹, from the force constants of a perfect cell of 120 sites. Those lack the long-range field of the longest longitudinal optical waves, which may lie higher, or in a gap. Without that field a gap among the optical bands can also close, and a mode in it then isn't listed.", "local_modes": [{"r²SCAN_wavenumber_cm⁻¹": 565, "degeneracy": 1, "lies": "29% above the host's phonon bands", "motion": "It mainly stretches Y#2–O#1.", "shares_of_its_kinetic_energy": {"O#1": 0.79, "Y#2": 0.06}, "moves_for_a_longest_of_1": {"O#1": "-0.58 0.58 -0.57", "Y#2": "0.07 -0.07 0.07", "F#6": "-0.07 -0.09 -0.07", "F#7": "-0.07 0.07 0.09", "F#8": "0.09 0.07 -0.07", "F#9": "-0.02 0.02 0.08", "F#10": "0.08 0.02 -0.01", "F#11": "-0.02 -0.08 -0.01"}, "changes_of_bonds_with_those_moves": {"O#1–Y#2": 1.12, "O#1–Ca#3": -0.39, "O#1–Ca#4": -0.39, "O#1–Ca#5": -0.39, "O#1–F#6": 0.66, "O#1–F#8": 0.66, "O#1–F#7": 0.66, "O#1–F#9": -0.67, "O#1–F#10": -0.68, "O#1–F#11": -0.68}, "direction_of_O#1's_move": "0° from a ⟨111⟩ direction", "isotopes_in_r²SCAN": [{"change": "¹⁸O in place of ¹⁶O at O#1", "wavenumber_cm⁻¹": 540, "shift_cm⁻¹": -25.2}], "by_method_cm⁻¹": {"r²SCAN": 565, "HSE06": 571, "PBEsol": 554, "RPBE": 565}, "methods'_range_as_%_of_their_mean": 3.1}, {"r²SCAN_wavenumber_cm⁻¹": 450, "degeneracy": 2, "split_in_this_cell_into_cm⁻¹": [452, 448], "lies": "2% above the host's phonon bands, but so near them that the longest longitudinal optical waves, which the cell lacks, may reach it", "shares_of_its_kinetic_energy": {"O#1": 0.5, "F#8": 0.02, "F#6": 0.02, "F#9": 0.02, "F#10": 0.02, "Ca#4": 0.02, "F#11": 0.02, "Ca#5": 0.02, "F#7": 0.02}, "isotopes_in_r²SCAN": [{"change": "¹⁸O in place of ¹⁶O at O#1", "no_value": "It then mixes with other modes, or no longer counts as local."}], "by_method_cm⁻¹": {"r²SCAN": 452, "HSE06": 454, "PBEsol": 439, "RPBE": 454}, "methods'_range_as_%_of_their_mean": 3.3}], "light_atoms_in_r²SCAN": [{"atom": "O#1", "neighbours_Å": {"Y#2": 2.102, "Ca#3": 2.291, "Ca#4": 2.295, "Ca#5": 2.296, "F#6": 2.745, "F#8": 2.747, "F#7": 2.747, "F#9": 2.844, "F#10": 2.845, "F#11": 2.848}, "principal_axes": [{"axis": "-0.58 0.58 -0.57", "force_constant_eV/Å²": 15.8, "own_wavenumber_cm⁻¹": 519, "quartiles_cm⁻¹": [560, 560, 560]}, {"axis": "-0.41 0.40 0.82", "force_constant_eV/Å²": 8.82, "own_wavenumber_cm⁻¹": 387, "quartiles_cm⁻¹": [320, 420, 450]}, {"axis": "0.70 0.71 0.01", "force_constant_eV/Å²": 8.71, "own_wavenumber_cm⁻¹": 385, "quartiles_cm⁻¹": [300, 450, 450]}]}], "bonds_by_method_Å": {"O#1–Y#2": {"r²SCAN": 2.102, "HSE06": 2.091, "PBEsol": 2.099, "RPBE": 2.096}}, "host_crystal": {"primitive_cell_Å": ["2.7193 -2.7193 0.0000", "-2.7193 0.0000 -2.7193", "2.7193 2.7193 0.0000"], "supercell_matrices": {"72 sites": [[-2, -3, 0], [-2, -3, -3], [2, -1, 1]]}}, "run_times": ["r²SCAN relaxation, force constants and local modes, in VASP, in the small cell (72 atoms): 2,627 s on 16 vCPUs (AMD EPYC).", "HSE06 relaxation and displacements, in VASP, in the small cell (72 atoms): 3,257 s on 32 vCPUs (Intel Xeon).", "PBEsol relaxation and displacements, in VASP, in the small cell (72 atoms): 431 s on 16 vCPUs (AMD EPYC).", "RPBE relaxation and displacements, in VASP, in the small cell (72 atoms): 545 s on 16 vCPUs (AMD EPYC).", "r²SCAN single point at another spin, in VASP, in the small cell (72 atoms): 278 s on 16 vCPUs (Intel Xeon)."]}